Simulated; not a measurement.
{"material": "R-3m Bi₂GeTe₄(0001) on F-43m GaP(110)", "family": "junctions of semiconductors and insulators", "design": {"substrate": "GaP", "film": "Bi2GeTe4", "fit": 1}, "method": "One abrupt interface between two stoichiometric slabs in vacuum, at 0 K, with the film strained to the substrate. Indices are on the axes of each space group's standard setting. Each crystal was relaxed beforehand in r²SCAN+rVV10 in VASP. The learned potential PET-MAD ranked its faces and endings, and with D3 chose the arrangement, and but for magnetic metals and some other magnets set the film's thinning and inner displacements and each slab's far face, which DFT holds as they are. r²SCAN+rVV10 in our DFT code (PAW, 480 eV, dipole correction) relaxed up to 6 Å on each side of the interface, and the same atoms of each slab alone, for up to three pairs of endings. The values are those of the pair with the highest work of separation less the cost of its two cuts, which is the potential's less what the bare slabs gain in DFT. Band edges are those of the unstrained bulk crystals in HSE06, plus any spin–orbit shift, lined up by the atoms' potentials in each slab's middle, and followed to the interface along any field there. The spin–orbit shifts of Bi₂GeTe₄ are HSE06's own, on that build. They're how far the whole zone's edges move, against the mean potential, when the coupling is turned on. The spin–orbit shifts of GaP are from r²SCAN in VASP.", "check_against_measurements": {"summary": "The valence offsets were compared with published measurements on 103 pairs, whatever face was measured, and the conduction offsets on 40, many of them derived from measured gaps. They were 0.91 and 0.93 eV off (root mean square). Half of the valence offsets were within 0.38 eV, but 19 missed by over 1 eV, and the worst by 3.9 eV. Sorted afterwards, those with a face that is said to be made neutral by a partly filled plane, or with a warning of a field, did no better than predicting no change, and those with a gap of over 6 eV were about 1.2 eV off. The work and the dipole are unchecked. About a fifth of the library was added after this comparison: most of its magnets, ordered alloys and semimetals, every crystal of over 24 atoms, and those with Pr, Nd or a noble gas.", "properties": {"valence offset": {"bar": "missed, with a mean error in a change of 0.92 eV, against a bar of 0.35 and 1.76 for predicting no change", "least_change_taken_as_resolved": "0.95 eV"}, "conduction offset": {"bar": "missed, with a mean error in a change of 0.70 eV, against a bar of 0.35 and 1.42 for predicting no change", "least_change_taken_as_resolved": "0.95 eV"}}}, "known_limit": "Our DFT code often warns that a k-mesh, which is shifted off Γ, lacks the crystal's symmetry. For 107 bulk crystals with that warning, the HSE06 gaps were within 0.1 eV of VASP's. Its effect on the slabs is untested.", "warnings": ["Nothing tests how far the two crystals would react in time, or whether this interface could be grown. Other faces, endings or oxygen contents can give very different values."], "caution": "Some of these results are doubtful; see the notes after them.", "substrate": {"formula": "GaP", "space_group": "F-43m", "lattice_lengths_A": [5.434, 5.434, 5.434], "face": "(110)", "cells_in_the_ending": 1, "outer_planes_before_relaxing": "GaP, GaP at 1.9 Å", "on_the_relaxed_bare_face": "each element's outermost atom lies at a depth of 0.0 Å for P and 0.6 Å for Ga", "hse06_gap_eV": 2.21, "r2scan_rvv10_gap_without_spin_orbit_coupling_eV": 1.79, "spin_orbit_coupling_included": true, "bare_ionisation_energy_eV": 5.75, "bare_electron_affinity_eV": 3.54}, "film": {"formula": "Bi2GeTe4", "space_group": "R-3m", "lattice_lengths_A": [4.333, 4.333, 42.277], "face": "(0001)", "cells_in_the_ending": 1, "outer_planes_before_relaxing": "Te, Bi at 1.7 Å", "on_the_relaxed_bare_face": "each element's outermost atom lies at a depth of 0.0 Å for Te, 1.7 Å for Bi and 5.4 Å for Ge", "note": "The lattice lengths are the unstrained crystal's, and the bare levels the strained film's.", "hse06_gap_eV": 0.11, "r2scan_rvv10_gap_without_spin_orbit_coupling_eV": 0.88, "spin_orbit_coupling_included": true, "bare_ionisation_energy_eV": 5.15, "bare_electron_affinity_eV": 5.04}, "fit": "5 cells of Bi₂GeTe₄(0001) on 4 of GaP(110), with [10-10] along [1-10], in 83.5 Å² and 150 atoms; the film is strained by +2.4% and +0.4% in the plane and −0.8% along its normal", "values": {"valence_offset_eV": 0.26, "conduction_offset_eV": -1.84, "work_of_separation_J_per_m2": 0.29, "shortest_distance_across_A": 3.19, "interface_dipole_eV": -0.33, "alignment": "straddling (type I), with the lower conduction edge in Bi₂GeTe₄ and the higher valence edge in Bi₂GeTe₄"}, "standard_errors": {}, "definitions": {"valence_offset_eV": "The film's valence edge less the substrate's.", "conduction_offset_eV": "The film's conduction edge less the substrate's.", "work_of_separation_J_per_m2": "The energy to part the interface into two relaxed slabs, with the film still strained.", "shortest_distance_across_A": "The shortest distance between an atom of the substrate and one of the film.", "interface_dipole_eV": "How far joining raises the film's levels against the substrate's, from where a common vacuum level puts them."}, "search": ["the learned potential PET-MAD, with D3's dispersion, relaxed 32 placings, and has a work of separation of 0.29 J/m² for this one", "GaP ends, before relaxing and in one cell of its face, in GaP, GaP at 1.9 Å", "Bi₂GeTe₄ ends, before relaxing and in one cell of its face, in Te, Bi at 1.7 Å"], "other_endings": [], "bonding": "shortest distance across 3.19 Å (Te–Ga, the film's atom first); contacts within 1.17 times their covalent radii and 0.7 Å of both atoms' shortest: none", "structure": {"cell_A": [[-7.685, 0.0, 0.0], [-3.843, -10.869, 0.0], [0.0, 0.0, 60.48]], "symbols": "Ga P Ga P Ga P Ga P Ga P Ga P Ga P Ga P Ga P Ga P Ga P Ga P Ga P Ga P Ga P Ga P Ga P Ga P Ga P Ga P Ga P Ga P Ga P Ga P Ga P Ga P Ga P Ga P Ga P Ga P Ga P Ga P Ga P Ga P Ga P Ga P Ga P Ga P Ga P Ga P Te Bi Te Ge Te Bi Te Te Bi Te Ge Te Bi Te Te Bi Te Ge Te Bi Te Te Bi Te Ge Te Bi Te Te Bi Te Ge Te Bi Te Te Bi Te Ge Te Bi Te Te Bi Te Ge Te Bi Te Te Bi Te Ge Te Bi Te Te Bi Te Ge Te Bi Te Te Bi Te Ge Te Bi Te", "substrate_atoms": 80, "positions_from_the_learned_potential_A": [[-5.77, -3.1, 8.28], [-7.69, -4.23, 7.68], [-7.69, -5.43, 9.73], [-5.77, -1.36, 9.81], [-5.76, -2.73, 11.74], [-7.69, -4.1, 11.7], [-7.69, -5.43, 13.64], [-5.76, -1.36, 13.64], [-5.76, -2.72, 15.56], [-7.69, -4.08, 15.56], [-7.69, -5.43, 17.48], [-5.76, -1.36, 17.48], [-5.76, -2.72, 19.4], [-7.69, -4.08, 19.4], [-7.68, -5.44, 21.32], [-5.77, -1.37, 21.33], [-5.77, -2.71, 23.28], [-7.69, -4.07, 23.25], [-7.69, -5.69, 24.92], [-5.75, -1.52, 25.31], [-1.93, -3.1, 8.28], [-3.85, -4.23, 7.68], [-3.84, -5.43, 9.73], [-1.92, -1.36, 9.81], [-1.92, -2.73, 11.74], [-3.84, -4.1, 11.7], [-3.84, -5.43, 13.64], [-1.92, -1.36, 13.64], [-1.92, -2.72, 15.56], [-3.84, -4.08, 15.56], [-3.84, -5.43, 17.48], [-1.92, -1.36, 17.48], [-1.92, -2.72, 19.4], [-3.84, -4.08, 19.4], [-3.84, -5.45, 21.3], [-1.92, -1.37, 21.32], [-1.92, -2.71, 23.28], [-3.85, -4.07, 23.22], [-3.85, -5.79, 24.77], [-1.94, -1.51, 25.31], [-5.77, -8.53, 8.28], [-7.69, -9.67, 7.68], [-7.69, -10.87, 9.73], [-5.77, -6.79, 9.81], [-5.76, -8.17, 11.74], [-7.69, -9.53, 11.7], [-3.84, 0.0, 13.64], [-5.76, -6.79, 13.64], [-5.76, -8.15, 15.56], [-7.69, -9.51, 15.56], [-3.84, 0.0, 17.48], [-5.76, -6.79, 17.48], [-5.76, -8.15, 19.4], [-7.69, -9.51, 19.4], [-3.84, -0.02, 21.3], [-5.77, -6.81, 21.33], [-5.77, -8.15, 23.29], [-7.69, -9.5, 23.21], [-3.85, -0.33, 24.78], [-5.77, -6.94, 25.31], [-9.61, -8.53, 8.28], [-3.85, -9.67, 7.68], [-3.84, -10.87, 9.73], [-9.61, -6.79, 9.81], [-9.61, -8.17, 11.74], [-3.84, -9.53, 11.7], [0.0, 0.0, 13.64], [-9.61, -6.79, 13.64], [-9.61, -8.15, 15.56], [-3.84, -9.51, 15.56], [0.0, 0.0, 17.48], [-9.61, -6.79, 17.48], [-9.61, -8.15, 19.4], [-3.84, -9.51, 19.4], [-11.53, -10.87, 21.33], [-9.61, -6.8, 21.32], [-9.6, -8.15, 23.27], [-3.84, -9.5, 23.26], [-7.69, -0.29, 24.92], [-9.61, -6.94, 25.3], [-9.04, -6.52, 52.8], [-3.9, -2.17, 51.09], [-2.59, -4.35, 49.02], [-8.98, -6.52, 47.39], [-3.84, -2.17, 45.74], [-2.56, -4.35, 43.67], [-8.95, -6.53, 41.95], [-3.87, -6.51, 38.84], [-2.58, -4.34, 37.12], [-8.97, -6.52, 35.05], [-7.7, -4.35, 33.41], [-2.51, -4.34, 31.72], [-8.91, -6.53, 29.68], [-7.61, -4.37, 27.88], [-5.19, -8.69, 52.8], [-7.74, -4.35, 51.09], [-6.43, -6.52, 49.02], [-5.13, -8.7, 47.39], [-7.68, -4.35, 45.74], [-6.4, -6.52, 43.67], [-5.1, -8.7, 41.95], [-7.71, -8.69, 38.84], [-6.42, -6.52, 37.12], [-5.13, -8.69, 35.05], [-3.85, -6.52, 33.41], [-6.39, -6.53, 31.83], [-5.15, -8.66, 29.73], [-3.78, -6.45, 28.12], [-1.35, -2.17, 52.8], [-7.74, -8.7, 51.09], [-6.43, -10.87, 49.02], [-1.29, -2.17, 47.39], [-7.68, -8.7, 45.74], [-2.56, -0.0, 43.67], [-1.26, -2.18, 41.95], [-3.87, -2.17, 38.84], [-6.42, -10.87, 37.12], [-1.29, -2.17, 35.05], [-0.01, -0.0, 33.41], [-2.52, -0.03, 31.74], [-1.27, -2.18, 29.66], [-11.47, -10.74, 27.99], [-9.04, -10.87, 52.8], [-3.9, -6.52, 51.09], [-10.28, -8.69, 49.02], [-5.13, -0.0, 47.39], [-3.84, -6.52, 45.74], [-10.24, -8.7, 43.67], [-5.1, -0.0, 41.95], [-3.87, -10.86, 38.84], [-10.27, -8.69, 37.12], [-8.97, -10.87, 35.05], [-7.7, -8.7, 33.41], [-10.21, -8.69, 31.76], [-8.92, -10.86, 29.7], [-7.61, -8.77, 27.93], [-5.19, -4.35, 52.8], [-0.06, -0.0, 51.09], [-6.43, -2.17, 49.02], [-5.13, -4.35, 47.39], [-7.68, -0.0, 45.74], [-6.4, -2.18, 43.67], [-5.1, -4.35, 41.95], [-7.71, -4.34, 38.84], [-6.42, -2.17, 37.12], [-5.13, -4.34, 35.05], [-3.85, -2.17, 33.41], [-6.39, -2.15, 31.83], [-5.13, -4.33, 29.77], [-3.79, -2.25, 28.05]], "relaxed_positions_A": [[-5.77, -3.1, 8.28], [-7.69, -4.23, 7.68], [-7.69, -5.43, 9.73], [-5.77, -1.36, 9.81], [-5.76, -2.73, 11.74], [-7.69, -4.1, 11.7], [-7.69, -5.43, 13.64], [-5.76, -1.36, 13.64], [-5.76, -2.72, 15.56], [-7.69, -4.08, 15.56], [-7.69, -5.43, 17.48], [-5.76, -1.36, 17.48], [-5.76, -2.72, 19.4], [-7.69, -4.08, 19.4], [-7.68, -5.44, 21.32], [-5.77, -1.37, 21.33], [-5.76, -2.71, 23.29], [-7.69, -4.07, 23.25], [-7.69, -5.72, 24.89], [-5.76, -1.51, 25.33], [-1.93, -3.1, 8.28], [-3.85, -4.23, 7.68], [-3.84, -5.43, 9.73], [-1.92, -1.36, 9.81], [-1.92, -2.73, 11.74], [-3.84, -4.1, 11.7], [-3.84, -5.43, 13.64], [-1.92, -1.36, 13.64], [-1.92, -2.72, 15.56], [-3.84, -4.08, 15.56], [-3.84, -5.43, 17.48], [-1.92, -1.36, 17.48], [-1.92, -2.72, 19.4], [-3.84, -4.08, 19.4], [-3.84, -5.45, 21.3], [-1.92, -1.37, 21.33], [-1.92, -2.7, 23.29], [-3.84, -4.07, 23.23], [-3.84, -5.8, 24.76], [-1.92, -1.51, 25.32], [-5.77, -8.53, 8.28], [-7.69, -9.67, 7.68], [-7.69, -10.87, 9.73], [-5.77, -6.79, 9.81], [-5.76, -8.17, 11.74], [-7.69, -9.53, 11.7], [-3.84, 0.0, 13.64], [-5.76, -6.79, 13.64], [-5.76, -8.15, 15.56], [-7.69, -9.51, 15.56], [-3.84, 0.0, 17.48], [-5.76, -6.79, 17.48], [-5.76, -8.15, 19.4], [-7.69, -9.51, 19.4], [-3.84, -0.02, 21.3], [-5.77, -6.81, 21.34], [-5.77, -8.14, 23.3], [-7.68, -9.5, 23.22], [-3.84, -0.35, 24.77], [-5.77, -6.94, 25.34], [-9.61, -8.53, 8.28], [-3.85, -9.67, 7.68], [-3.84, -10.87, 9.73], [-9.61, -6.79, 9.81], [-9.61, -8.17, 11.74], [-3.84, -9.53, 11.7], [0.0, 0.0, 13.64], [-9.61, -6.79, 13.64], [-9.61, -8.15, 15.56], [-3.84, -9.51, 15.56], [0.0, 0.0, 17.48], [-9.61, -6.79, 17.48], [-9.61, -8.15, 19.4], [-3.84, -9.51, 19.4], [-11.53, -10.87, 21.32], [-9.6, -6.8, 21.33], [-9.6, -8.14, 23.29], [-3.84, -9.49, 23.26], [-7.68, -0.31, 24.87], [-9.6, -6.95, 25.32], [-9.02, -6.53, 52.83], [-3.88, -2.18, 51.12], [-2.57, -4.35, 49.04], [-8.96, -6.53, 47.42], [-3.82, -2.18, 45.77], [-2.54, -4.36, 43.7], [-8.93, -6.53, 41.98], [-3.85, -6.52, 38.86], [-2.56, -4.35, 37.15], [-8.96, -6.52, 35.08], [-7.68, -4.35, 33.44], [-2.51, -4.34, 31.77], [-8.91, -6.52, 29.7], [-7.62, -4.36, 27.92], [-5.18, -8.7, 52.83], [-7.73, -4.35, 51.12], [-6.42, -6.53, 49.04], [-5.12, -8.7, 47.42], [-7.67, -4.35, 45.77], [-6.38, -6.53, 43.7], [-5.09, -8.7, 41.98], [-7.7, -8.69, 38.86], [-6.41, -6.52, 37.15], [-5.11, -8.7, 35.08], [-3.84, -6.53, 33.44], [-6.39, -6.53, 31.86], [-5.14, -8.68, 29.77], [-3.8, -6.46, 28.15], [-1.33, -2.18, 52.83], [-7.73, -8.7, 51.12], [-6.42, -10.87, 49.04], [-1.27, -2.18, 47.42], [-7.67, -8.7, 45.77], [-2.54, -0.01, 43.7], [-1.24, -2.18, 41.98], [-3.85, -2.17, 38.86], [-6.41, -10.87, 37.15], [-1.27, -2.18, 35.08], [0.01, -0.0, 33.44], [-2.52, -0.03, 31.78], [-1.27, -2.18, 29.69], [-11.47, -10.76, 28.02], [-9.02, -10.87, 52.83], [-3.88, -6.53, 51.12], [-10.26, -8.7, 49.04], [-5.12, -0.0, 47.42], [-3.82, -6.53, 45.77], [-10.23, -8.7, 43.7], [-5.09, -0.01, 41.98], [-3.85, -10.87, 38.86], [-10.25, -8.7, 37.15], [-8.96, -10.87, 35.08], [-7.68, -8.7, 33.44], [-10.21, -8.69, 31.81], [-8.92, -10.85, 29.74], [-7.62, -8.75, 27.97], [-5.18, -4.35, 52.83], [-0.04, -0.01, 51.12], [-6.42, -2.18, 49.04], [-5.12, -4.35, 47.42], [-7.67, -0.01, 45.77], [-6.38, -2.18, 43.7], [-5.09, -4.36, 41.98], [-7.7, -4.35, 38.86], [-6.41, -2.17, 37.15], [-5.11, -4.35, 35.08], [-3.84, -2.18, 33.44], [-6.39, -2.15, 31.86], [-5.13, -4.33, 29.82], [-3.81, -2.24, 28.09]], "largest_force_eV_per_A": 0.026}, "notes_on_the_results": {"warnings": ["Spin–orbit coupling may close or invert Bi₂GeTe₄'s gap, so its edges may be out by a few tenths of an eV.", "The comparison with measurements had no search of the whole zone, and took every spin–orbit shift from r²SCAN, so it doesn't test how the edges of Bi₂GeTe₄ are found here."]}, "run_times": ["structure search with the learned potential PET-MAD and D3 (150 atoms): 234 s on 16 vCPUs (Intel Xeon).", "r²SCAN+rVV10 potentials and edges of a bulk crystal in our DFT code, 2 runs (2 to 7 atoms): 3 to 7 s each on 16 vCPUs (AMD EPYC).", "HSE06 band edges of a bulk crystal in our DFT code, 2 runs (2 to 7 atoms): 8 to 14 s each on 16 vCPUs (AMD EPYC, Intel Xeon).", "r²SCAN+rVV10 relaxation of a slab in our DFT code, 3 runs (70 to 150 atoms): 37 to 205 s each on 16 vCPUs (Intel Xeon).", "r²SCAN+rVV10 single point of a slab in our DFT code, 3 runs (70 to 150 atoms): 34 to 514 s each on 16 vCPUs (AMD EPYC, Intel Xeon).", "HSE06 band edges of GaP, at listed points and over the zone, in our DFT code (2 atoms): 10 s on 16 vCPUs (AMD EPYC).", "HSE06 band edges of Bi₂GeTe₄, at listed points and over the zone, in our DFT code (7 atoms): 21 s on 16 vCPUs (Intel Xeon).", "HSE06 band edges of Bi₂GeTe₄ over the zone, without and with spin–orbit coupling, each started from r²SCAN, in our DFT code (7 atoms): 93 s on 16 vCPUs (Intel Xeon)."]}